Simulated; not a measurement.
{"step": "AlH2(Cp)* → AlH(Cp)* + H*", "abbreviations": {"Cp": "cyclopentadienyl, C5H5"}, "face": "Ni₂Al₃(10-11)", "method": "r²SCAN+rVV10 single points in two plane-wave PAW programs, our DFT code and VASP 6.6.1 (at 600 eV, mostly on its GW or hard potentials, with real-space projectors and from a rough start in RPBE), on a saddle and the minima on its two sides, as rev-vdW-DF2 made them from a learned potential's path. They share the slab of 90 atoms, the k-mesh and the smearing. Both values are without spin, so that they can be compared. rev-vdW-DF2 found no moment at the saddle, though r²SCAN may have a lower, magnetic state. The minima needn't be the lowest states of the reactants and products, and a star marks what is adsorbed. This tests the programs, and says nothing of the functional's own error.", "bonded": {"before": "Al to 2 Al; H to 1 Al (×2)", "top": "Al to 2 Al; H to 1 Al (×2)", "after": "Al to 3 Al; H to 1 Al (×2)"}, "top_above_the_minimum_before_it_eV": {"our DFT code": 0.125, "VASP": 0.124, "difference": "0.001 eV, 0.8% of their mean size"}, "top_above_the_minimum_after_it_eV": {"our DFT code": 0.039, "VASP": 0.04, "difference": "0.001 eV, of values near zero"}, "run_times": ["r²SCAN+rVV10 single point on a slab in our DFT code, with a search for lower electronic states, 3 runs (103 atoms): 198 to 291 s each on 16 vCPUs (Intel Xeon)."]}